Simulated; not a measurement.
{"material": "P4₂/mnm GeO₂(110) on P3₁21 BaZnO₂(01-12)", "family": "junctions of semiconductors and insulators", "design": {"substrate": "BaZnO2", "film": "GeO2", "fit": 1}, "method": "One abrupt interface between two stoichiometric slabs in vacuum, at 0 K, with the film strained to the substrate. Each crystal was relaxed beforehand in r²SCAN+rVV10 in VASP. The learned potential PET-MAD ranked its faces and endings, and with D3 chose the arrangement, and but for a ferromagnet set the film's thinning and inner displacements and each slab's far face, which DFT holds as they are. r²SCAN+rVV10 in our DFT code (PAW, 480 eV, dipole correction) relaxed up to 6 Å on each side of the interface, and the same atoms of each slab alone, for up to three pairs of endings. The values are those of the pair with the highest work of separation less what its two cuts cost in the potential. Band edges are those of the unstrained bulk crystals in HSE06, plus any spin–orbit shift from r²SCAN in VASP, lined up by the atoms' potentials in each slab's middle, and followed to the interface along any field there.", "check_against_measurements": {"summary": "The valence offsets were compared with published measurements on 103 pairs, whatever face was measured, and the conduction offsets on 40, many of them derived from measured gaps. They were 0.91 and 0.93 eV off (root mean square). Half of the valence offsets were within 0.38 eV, but 19 missed by over 1 eV, and the worst by 3.9 eV. Sorted afterwards, those with a face that is said to be made neutral by a partly filled plane, or with a warning of a field, did no better than predicting no change, and those with a gap of over 6 eV were about 1.2 eV off. The work and the dipole are unchecked. About a fifth of the library was added after this comparison: most of its magnets, ordered alloys and semimetals, every crystal of over 24 atoms, and those with Pr, Nd or a noble gas.", "properties": {"valence offset": {"bar": "missed, with a mean error in a change of 0.92 eV, against a bar of 0.35 and 1.76 for predicting no change", "least_change_taken_as_resolved": "0.95 eV"}, "conduction offset": {"bar": "missed, with a mean error in a change of 0.70 eV, against a bar of 0.35 and 1.42 for predicting no change", "least_change_taken_as_resolved": "0.95 eV"}}}, "warnings": ["Nothing tests whether the two crystals would react, or whether this interface could be grown. Other faces, endings or oxygen contents can give very different values."], "caution": "Some of these results are doubtful; see the notes after them.", "substrate": {"formula": "BaZnO2", "space_group": "P3_121", "lattice_lengths_A": [5.863, 5.863, 6.701], "face": "(01-12)", "cells_in_the_ending": 1, "outer_planes_before_relaxing": "O, O at 0.3 Å, Ba₃Zn₂O at 1.2 Å, ZnO at 1.5 Å", "hse06_gap_eV": 3.98, "spin_orbit_coupling_included": true, "bare_ionisation_energy_eV": 5.97, "bare_electron_affinity_eV": 1.99}, "film": {"formula": "GeO2", "space_group": "P4_2/mnm", "lattice_lengths_A": [4.4, 4.4, 2.875], "face": "(110)", "cells_in_the_ending": 1, "outer_planes_before_relaxing": "O, Ge₂O₂ at 1.2 Å, O at 2.4 Å", "hse06_gap_eV": 3.75, "spin_orbit_coupling_included": true, "bare_ionisation_energy_eV": 9.35, "bare_electron_affinity_eV": 5.6}, "fit": "4 cells of GeO₂(110) on 1 of BaZnO₂(01-12), with [001] along [2-1-10], in 71.3 Å² and 228 atoms; the film is strained by +1.9% and −2.2% in the plane and −0.4% along its normal", "values": {"valence_offset_eV": -0.96, "conduction_offset_eV": -1.19, "work_of_separation_J_per_m2": 1.71, "shortest_distance_across_A": 1.78, "interface_dipole_eV": 2.42, "alignment": "staggered (type II), with the lower conduction edge in GeO₂ and the higher valence edge in BaZnO₂"}, "standard_errors": {}, "definitions": {"valence_offset_eV": "The film's valence edge less the substrate's.", "conduction_offset_eV": "The film's conduction edge less the substrate's.", "work_of_separation_J_per_m2": "The energy to part the interface into two relaxed slabs, with the film still strained.", "shortest_distance_across_A": "The shortest distance between an atom of the substrate and one of the film.", "interface_dipole_eV": "How far joining raises the film's levels against the substrate's, from where a common vacuum level puts them."}, "search": ["the learned potential PET-MAD, with D3's dispersion, relaxed 32 placings, and has a work of separation of 1.69 J/m² for this one", "BaZnO₂ ends, before relaxing and in one cell of its face, in O, O at 0.3 Å, Ba₃Zn₂O at 1.2 Å, ZnO at 1.5 Å", "GeO₂ ends, before relaxing and in one cell of its face, in O, Ge₂O₂ at 1.2 Å, O at 2.4 Å"], "other_endings": [], "bonding": "shortest distance across 1.78 Å (Ge–O, the film's atom first); contacts within 1.17 times their covalent radii and 0.7 Å of both atoms' shortest: Ge–O 2.8 per nm² at 1.78–1.80 Å, O–Zn 1.4 per nm² at 2.20 Å, O–Ba 8.4 per nm² at 2.52–3.07 Å, Ge–Ba 2.8 per nm² at 3.56–3.72 Å", "structure": {"cell_A": [[5.863, 0.0, 0.0], [0.0, 12.166, 0.0], [0.0, 0.0, 51.2]], "symbols": "O O Zn O Ba Ba Zn Ba O Zn O O O O Zn O Ba Ba Zn Ba O Zn O O O O Zn O Ba Ba Zn Ba O Zn O O O O Zn O Ba Ba Zn Ba O Zn O O O O Zn O Ba Ba Zn Ba O Zn O O O O Zn O Ba Ba Zn Ba O Zn O O O O Zn O Ba Ba Zn Ba O Zn O O O Ge Ge O O O O Ge Ge O O O O Ge Ge O O O O Ge Ge O O O O Ge Ge O O O O Ge Ge O O O O Ge Ge O O O O Ge Ge O O O O Ge Ge O O O O Ge Ge O O O O Ge Ge O O O O Ge Ge O O O O Ge Ge O O O O Ge Ge O O O O Ge Ge O O O O Ge Ge O O O O Ge Ge O O O O Ge Ge O O O O Ge Ge O O O O Ge Ge O O O O Ge Ge O O O O Ge Ge O O O O Ge Ge O O O O Ge Ge O O O", "substrate_atoms": 84, "positions_from_the_learned_potential_A": [[5.49, 4.65, 6.73], [2.18, 8.6, 7.05], [3.78, 8.88, 7.81], [4.27, 2.1, 7.82], [0.95, 2.71, 7.52], [0.94, 6.5, 7.63], [3.62, 0.43, 8.04], [0.9, 10.53, 7.86], [4.14, 10.84, 8.01], [4.16, 4.15, 7.9], [2.49, 4.56, 8.72], [5.13, 8.23, 8.9], [1.94, 0.64, 9.1], [5.36, 4.19, 9.74], [1.23, 4.69, 10.29], [1.28, 10.14, 10.43], [3.9, 10.46, 10.66], [3.81, 2.37, 10.54], [0.51, 8.39, 10.5], [3.97, 6.27, 10.52], [1.33, 6.69, 10.64], [1.19, 12.14, 10.73], [5.35, 0.36, 11.5], [2.12, 3.97, 11.83], [5.04, 8.65, 12.03], [2.42, 0.03, 12.37], [4.15, 0.46, 13.09], [4.26, 5.89, 13.18], [1.01, 6.25, 13.28], [0.9, 10.25, 13.32], [3.43, 4.17, 13.32], [1.01, 2.09, 13.35], [4.26, 2.44, 13.45], [4.15, 7.88, 13.54], [2.42, 8.31, 14.27], [5.04, 11.86, 14.6], [2.11, 4.41, 14.83], [5.35, 7.96, 15.16], [1.22, 8.39, 15.89], [1.33, 1.66, 15.98], [3.94, 2.01, 16.08], [3.84, 6.01, 16.11], [0.5, 12.1, 16.11], [3.94, 10.02, 16.15], [1.33, 10.37, 16.25], [1.22, 3.64, 16.34], [5.35, 4.07, 17.06], [2.11, 7.62, 17.4], [5.04, 0.17, 17.63], [2.42, 3.72, 17.96], [4.15, 4.15, 18.68], [4.26, 9.59, 18.78], [1.01, 9.94, 18.87], [0.9, 1.78, 18.91], [3.43, 7.86, 18.91], [1.01, 5.78, 18.94], [4.26, 6.14, 19.04], [4.15, 11.57, 19.14], [2.42, 12.0, 19.86], [5.04, 3.38, 20.19], [2.06, 8.04, 20.37], [5.39, 11.65, 20.68], [1.2, 12.07, 21.49], [1.32, 5.29, 21.62], [3.97, 5.71, 21.73], [3.87, 9.67, 21.66], [0.44, 3.6, 21.79], [3.88, 1.52, 21.65], [1.25, 1.89, 21.87], [1.27, 7.32, 21.94], [5.45, 7.6, 22.74], [2.13, 11.4, 23.0], [4.96, 3.87, 23.39], [2.58, 7.46, 23.51], [4.24, 8.03, 24.32], [4.33, 1.11, 24.1], [0.96, 1.07, 24.5], [0.95, 5.61, 24.5], [3.69, 11.57, 24.48], [1.11, 9.54, 24.54], [4.47, 9.96, 24.05], [3.97, 2.94, 24.66], [2.56, 2.51, 25.8], [5.51, 7.85, 25.77], [2.59, 8.24, 44.47], [2.59, 5.2, 43.08], [4.05, 8.24, 43.41], [4.06, 6.33, 43.38], [4.06, 4.07, 43.38], [2.59, 8.24, 42.03], [2.59, 5.2, 41.3], [2.59, 8.24, 40.17], [4.06, 5.2, 40.06], [4.06, 3.36, 40.12], [4.06, 7.04, 40.11], [2.59, 5.2, 38.91], [2.59, 8.25, 38.23], [2.59, 5.2, 37.02], [4.06, 8.24, 37.02], [4.06, 6.39, 37.02], [4.06, 4.02, 37.02], [2.59, 8.24, 35.81], [2.59, 5.2, 35.13], [2.59, 8.24, 33.92], [4.06, 5.2, 33.92], [4.06, 3.34, 33.93], [4.06, 7.06, 33.92], [2.59, 5.2, 32.72], [2.59, 8.25, 32.04], [2.59, 5.2, 30.84], [4.09, 8.24, 30.85], [4.05, 6.4, 30.84], [4.06, 4.01, 30.84], [2.59, 8.29, 29.7], [2.59, 5.16, 28.98], [2.59, 8.25, 27.95], [4.03, 5.2, 27.68], [4.13, 3.33, 27.74], [3.97, 7.06, 27.75], [2.55, 5.18, 26.57], [2.59, 2.16, 44.47], [2.59, 11.28, 43.08], [4.05, 2.16, 43.41], [4.06, 0.25, 43.38], [4.06, 10.15, 43.38], [2.59, 2.16, 42.03], [2.59, 11.29, 41.3], [2.59, 2.16, 40.17], [4.06, 11.28, 40.06], [4.06, 9.44, 40.12], [4.06, 0.96, 40.11], [2.59, 11.28, 38.91], [2.59, 2.16, 38.23], [2.59, 11.29, 37.02], [4.06, 2.16, 37.02], [4.06, 0.3, 37.02], [4.06, 10.1, 37.02], [2.59, 2.16, 35.81], [2.59, 11.29, 35.13], [2.59, 2.16, 33.92], [4.06, 11.29, 33.92], [4.06, 9.43, 33.93], [4.06, 0.98, 33.92], [2.59, 11.28, 32.72], [2.59, 2.16, 32.04], [2.6, 11.28, 30.81], [4.03, 2.16, 30.86], [4.05, 0.3, 30.8], [4.06, 10.1, 30.8], [2.6, 2.14, 29.57], [2.61, 11.29, 28.84], [2.6, 2.24, 27.57], [4.1, 11.28, 27.56], [4.01, 9.39, 27.53], [4.13, 1.01, 27.55], [2.63, 11.36, 26.35], [5.52, 8.24, 44.47], [5.52, 5.2, 43.08], [1.12, 8.24, 43.41], [1.12, 6.33, 43.38], [1.13, 4.07, 43.38], [5.52, 8.24, 42.03], [5.52, 5.2, 41.3], [5.52, 8.24, 40.17], [1.13, 5.2, 40.06], [1.13, 3.36, 40.12], [1.13, 7.04, 40.11], [5.52, 5.2, 38.91], [5.52, 8.25, 38.23], [5.52, 5.2, 37.02], [1.13, 8.24, 37.02], [1.13, 6.39, 37.02], [1.13, 4.02, 37.02], [5.52, 8.24, 35.81], [5.52, 5.2, 35.13], [5.52, 8.24, 33.92], [1.13, 5.2, 33.92], [1.13, 3.34, 33.93], [1.13, 7.06, 33.92], [5.52, 5.2, 32.72], [5.52, 8.25, 32.04], [5.52, 5.21, 30.84], [1.1, 8.24, 30.85], [1.13, 6.4, 30.84], [1.12, 4.01, 30.84], [5.52, 8.27, 29.56], [5.51, 5.24, 28.99], [5.5, 8.15, 27.53], [1.11, 5.19, 27.77], [1.05, 3.32, 27.77], [1.19, 7.07, 27.73], [5.51, 5.18, 26.59], [5.52, 2.16, 44.47], [5.52, 11.28, 43.08], [1.12, 2.16, 43.41], [1.12, 0.25, 43.38], [1.13, 10.15, 43.38], [5.52, 2.16, 42.03], [5.52, 11.29, 41.3], [5.52, 2.16, 40.17], [1.13, 11.28, 40.06], [1.13, 9.44, 40.12], [1.13, 0.96, 40.11], [5.52, 11.28, 38.91], [5.52, 2.16, 38.23], [5.52, 11.29, 37.02], [1.13, 2.16, 37.02], [1.13, 0.3, 37.02], [1.13, 10.1, 37.02], [5.52, 2.16, 35.81], [5.52, 11.29, 35.13], [5.52, 2.16, 33.92], [1.13, 11.29, 33.92], [1.13, 9.43, 33.93], [1.13, 0.98, 33.92], [5.52, 11.28, 32.72], [5.52, 2.16, 32.04], [5.52, 11.29, 30.8], [1.16, 2.16, 30.86], [1.14, 0.3, 30.8], [1.13, 10.1, 30.8], [5.53, 2.11, 29.71], [5.54, 11.27, 28.88], [5.52, 2.15, 27.97], [1.15, 11.29, 27.64], [1.21, 9.39, 27.48], [1.09, 1.03, 27.52], [5.6, 11.27, 26.43]], "relaxed_positions_A": [[5.49, 4.65, 6.73], [2.18, 8.6, 7.05], [3.78, 8.88, 7.81], [4.27, 2.1, 7.82], [0.95, 2.71, 7.52], [0.94, 6.5, 7.63], [3.62, 0.43, 8.04], [0.9, 10.53, 7.86], [4.14, 10.84, 8.01], [4.16, 4.15, 7.9], [2.49, 4.56, 8.72], [5.13, 8.23, 8.9], [1.94, 0.64, 9.1], [5.36, 4.19, 9.74], [1.23, 4.69, 10.29], [1.28, 10.14, 10.43], [3.9, 10.46, 10.66], [3.81, 2.37, 10.54], [0.51, 8.39, 10.5], [3.97, 6.27, 10.52], [1.33, 6.69, 10.64], [1.19, 12.14, 10.73], [5.35, 0.36, 11.5], [2.12, 3.97, 11.83], [5.04, 8.65, 12.03], [2.42, 0.03, 12.37], [4.15, 0.46, 13.09], [4.26, 5.89, 13.18], [1.01, 6.25, 13.28], [0.9, 10.25, 13.32], [3.43, 4.17, 13.32], [1.01, 2.09, 13.35], [4.26, 2.44, 13.45], [4.15, 7.88, 13.54], [2.42, 8.31, 14.27], [5.04, 11.86, 14.6], [2.11, 4.41, 14.83], [5.35, 7.96, 15.16], [1.22, 8.39, 15.89], [1.33, 1.66, 15.98], [3.94, 2.01, 16.08], [3.84, 6.01, 16.11], [0.5, 12.1, 16.11], [3.94, 10.02, 16.15], [1.33, 10.37, 16.25], [1.22, 3.64, 16.34], [5.35, 4.07, 17.06], [2.11, 7.62, 17.4], [5.04, 0.17, 17.63], [2.42, 3.72, 17.96], [4.15, 4.15, 18.68], [4.26, 9.59, 18.78], [1.01, 9.94, 18.87], [0.9, 1.78, 18.91], [3.43, 7.86, 18.91], [1.01, 5.78, 18.94], [4.26, 6.14, 19.04], [4.15, 11.57, 19.14], [2.42, 12.0, 19.86], [5.04, 3.38, 20.19], [2.08, 8.05, 20.39], [5.38, 11.65, 20.7], [1.2, 12.07, 21.48], [1.31, 5.3, 21.64], [3.96, 5.71, 21.71], [3.87, 9.68, 21.66], [0.45, 3.6, 21.78], [3.89, 1.53, 21.62], [1.25, 1.89, 21.9], [1.26, 7.33, 21.94], [5.44, 7.61, 22.75], [2.13, 11.4, 23.01], [4.95, 3.89, 23.4], [2.56, 7.48, 23.53], [4.21, 8.03, 24.33], [4.32, 1.12, 24.1], [0.94, 1.08, 24.48], [0.93, 5.62, 24.47], [3.68, 11.57, 24.45], [1.1, 9.54, 24.53], [4.45, 9.95, 24.08], [3.96, 2.95, 24.67], [2.55, 2.5, 25.8], [5.51, 7.85, 25.77], [2.59, 8.24, 44.47], [2.59, 5.2, 43.08], [4.05, 8.24, 43.41], [4.05, 6.33, 43.39], [4.05, 4.06, 43.38], [2.59, 8.23, 42.03], [2.59, 5.2, 41.3], [2.59, 8.24, 40.17], [4.06, 5.2, 40.06], [4.06, 3.35, 40.12], [4.06, 7.04, 40.11], [2.59, 5.2, 38.91], [2.59, 8.24, 38.23], [2.59, 5.2, 37.02], [4.06, 8.24, 37.02], [4.06, 6.38, 37.02], [4.06, 4.02, 37.02], [2.59, 8.24, 35.81], [2.59, 5.2, 35.13], [2.59, 8.24, 33.92], [4.06, 5.2, 33.92], [4.06, 3.34, 33.93], [4.06, 7.06, 33.92], [2.59, 5.2, 32.72], [2.59, 8.24, 32.04], [2.59, 5.19, 30.83], [4.08, 8.24, 30.84], [4.04, 6.4, 30.85], [4.06, 4.0, 30.85], [2.58, 8.29, 29.69], [2.59, 5.16, 28.98], [2.59, 8.24, 27.94], [4.02, 5.2, 27.67], [4.11, 3.33, 27.76], [3.97, 7.06, 27.76], [2.55, 5.18, 26.56], [2.59, 2.16, 44.47], [2.59, 11.28, 43.08], [4.05, 2.15, 43.41], [4.05, 0.24, 43.39], [4.05, 10.15, 43.38], [2.59, 2.15, 42.03], [2.59, 11.28, 41.3], [2.59, 2.15, 40.17], [4.06, 11.28, 40.06], [4.06, 9.44, 40.12], [4.06, 0.96, 40.11], [2.59, 11.28, 38.91], [2.59, 2.16, 38.23], [2.59, 11.28, 37.02], [4.06, 2.16, 37.02], [4.06, 0.3, 37.02], [4.06, 10.1, 37.02], [2.59, 2.15, 35.81], [2.59, 11.28, 35.13], [2.59, 2.16, 33.92], [4.06, 11.28, 33.92], [4.06, 9.42, 33.93], [4.06, 0.97, 33.92], [2.59, 11.28, 32.72], [2.59, 2.16, 32.04], [2.59, 11.28, 30.79], [4.03, 2.16, 30.85], [4.05, 0.3, 30.81], [4.06, 10.1, 30.81], [2.59, 2.14, 29.58], [2.61, 11.27, 28.85], [2.59, 2.23, 27.58], [4.1, 11.28, 27.56], [4.01, 9.39, 27.57], [4.12, 1.01, 27.58], [2.63, 11.35, 26.37], [5.52, 8.24, 44.47], [5.52, 5.2, 43.08], [1.12, 8.24, 43.41], [1.12, 6.33, 43.39], [1.12, 4.06, 43.38], [5.52, 8.23, 42.03], [5.52, 5.2, 41.3], [5.52, 8.24, 40.17], [1.12, 5.2, 40.06], [1.12, 3.35, 40.12], [1.12, 7.04, 40.11], [5.52, 5.2, 38.91], [5.52, 8.24, 38.23], [5.52, 5.2, 37.02], [1.12, 8.24, 37.02], [1.12, 6.38, 37.02], [1.12, 4.02, 37.02], [5.52, 8.24, 35.81], [5.52, 5.2, 35.13], [5.52, 8.24, 33.92], [1.12, 5.2, 33.92], [1.12, 3.34, 33.93], [1.12, 7.06, 33.92], [5.52, 5.2, 32.72], [5.52, 8.24, 32.04], [5.51, 5.21, 30.83], [1.1, 8.24, 30.85], [1.13, 6.39, 30.85], [1.11, 4.0, 30.85], [5.52, 8.27, 29.57], [5.5, 5.25, 28.99], [5.49, 8.15, 27.53], [1.11, 5.19, 27.77], [1.05, 3.33, 27.79], [1.18, 7.07, 27.75], [5.5, 5.18, 26.59], [5.52, 2.16, 44.47], [5.52, 11.28, 43.08], [1.12, 2.15, 43.41], [1.12, 0.24, 43.39], [1.12, 10.15, 43.38], [5.52, 2.15, 42.03], [5.52, 11.28, 41.3], [5.52, 2.15, 40.17], [1.12, 11.28, 40.06], [1.12, 9.44, 40.12], [1.12, 0.96, 40.11], [5.52, 11.28, 38.91], [5.52, 2.16, 38.23], [5.52, 11.28, 37.02], [1.12, 2.16, 37.02], [1.12, 0.3, 37.02], [1.12, 10.1, 37.02], [5.52, 2.15, 35.81], [5.52, 11.28, 35.13], [5.52, 2.16, 33.92], [1.12, 11.28, 33.92], [1.12, 9.42, 33.93], [1.12, 0.97, 33.92], [5.52, 11.28, 32.72], [5.52, 2.16, 32.04], [5.52, 11.28, 30.79], [1.15, 2.16, 30.85], [1.13, 0.3, 30.81], [1.12, 10.1, 30.81], [5.52, 2.1, 29.71], [5.54, 11.28, 28.89], [5.52, 2.15, 27.96], [1.15, 11.29, 27.63], [1.2, 9.38, 27.49], [1.08, 1.01, 27.54], [5.59, 11.26, 26.44]], "largest_force_eV_per_A": 0.233}, "notes_on_the_results": {"known_limit": "An outer plane is only partly filled on BaZnO₂(01-12) (which keeps O of a plane of O₂). Such a face's bare levels may be far from a real surface's, and so may the line-up where the crystals hardly bond. The comparison with measurements didn't count these among its partly filled polar planes."}, "run_times": ["structure search with the learned potential PET-MAD and D3 (228 atoms): 633 s on 16 vCPUs (Intel Xeon).", "r²SCAN+rVV10 potentials and edges of a bulk crystal in our DFT code, 2 runs (6 to 12 atoms): 4 to 10 s each on 16 vCPUs (AMD EPYC, Intel Xeon).", "HSE06 band edges of a bulk crystal in our DFT code, 2 runs (6 to 12 atoms): 5 to 13 s each on 16 vCPUs (AMD EPYC).", "r²SCAN+rVV10 relaxation of a slab in our DFT code, 3 runs (84 to 228 atoms): 79 to 1,529 s each on 16 vCPUs (AMD EPYC, Intel Xeon).", "r²SCAN+rVV10 single point of a slab in our DFT code, 3 runs (84 to 228 atoms): 45 to 241 s each on 16 vCPUs (AMD EPYC, Intel Xeon)."]}